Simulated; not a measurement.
{"material": "amorphous Si₇₀Al₂₀Ta₁₀ oxide", "family": "silicate, aluminate and oxynitride glasses", "design": {"Al": 20, "Mg": 0, "Sr": 0, "La": 0, "Y": 0, "Sc": 0, "Ta": 10, "Ti": 0, "nitrogen": 0}, "nominal_atomic_percent": {"Si": 23.73, "Al": 6.78, "Ta": 3.39, "O": 66.1}, "method": "One small cell of this glass, which a learned potential quenched from the melt. r²SCAN in the DFT code relaxed the atoms without spin, in a cell whose volume the potential had set, and HSE06 was run on the result. A gap lies between a cell's highest filled and lowest empty levels at Γ, so tail and defect states count. The formation energy is from the elements' crystals and O₂ and N₂ molecules, with no correction. The quench is many orders of magnitude faster than any real melt's, and the glass has no hydrogen or pores, so a deposited film may be denser or lighter. This composition may crystallise or unmix when it is really melted.", "check_against_measurements": "None of these values has been checked against measurements.", "atoms_in_the_cell": {"Al": 6, "O": 52, "Si": 19, "Ta": 2}, "shows_crystalline_order": false, "formation_energy_ev_per_atom": -2.952, "r2scan_gap_ev": 4.208, "hse06_gap_ev": 5.442, "relaxation": {"converged": true, "steps": 15, "energy_change_ev": -0.162, "largest_force_left_ev_per_angstrom": 0.011}, "structure_from_the_learned_potential": {"cubic_cell_side_angstrom": 10.587, "positions_angstrom": {"Al": [[2.625, 4.107, 8.933], [1.27, 5.421, 6.144], [9.957, 9.383, 1.883], [9.103, 5.878, 5.247], [6.274, 6.711, 2.132], [0.483, 4.046, 3.231]], "O": [[2.026, 6.885, 5.643], [10.467, 2.573, 7.38], [1.552, 5.016, 9.929], [6.23, 2.655, 0.269], [10.187, 5.495, 6.499], [2.765, 10.351, 9.409], [4.729, 6.921, 8.464], [6.614, 5.289, 9.305], [8.091, 10.078, 6.369], [2.319, 2.359, 8.89], [10.393, 5.084, 1.386], [0.47, 10.453, 8.242], [1.149, 8.126, 9.049], [5.354, 3.542, 5.224], [9.885, 6.528, 9.897], [7.959, 6.157, 2.011], [8.477, 7.473, 5.542], [6.036, 0.548, 1.836], [2.477, 9.179, 7.041], [9.866, 9.345, 10.342], [5.3, 6.457, 0.65], [2.761, 0.971, 3.2], [0.525, 10.177, 2.887], [7.107, 2.837, 2.787], [0.755, 0.933, 0.012], [2.189, 4.357, 7.231], [6.817, 10.202, 4.121], [9.119, 1.284, 9.295], [3.318, 2.056, 6.155], [6.257, 8.446, 2.285], [5.151, 2.79, 7.792], [4.388, 7.945, 5.948], [8.046, 1.823, 5.066], [3.133, 1.674, 0.696], [7.82, 3.102, 8.196], [9.194, 8.314, 8.024], [6.666, 8.147, 7.318], [1.058, 1.023, 5.157], [9.792, 3.854, 9.679], [10.164, 7.689, 1.955], [5.923, 5.834, 6.266], [1.208, 3.929, 4.969], [8.393, 10.033, 2.007], [7.768, 4.512, 4.804], [10.051, 5.685, 3.707], [4.274, 4.559, 9.532], [1.886, 3.364, 2.429], [5.729, 5.751, 3.557], [9.65, 3.086, 3.422], [5.801, 1.008, 6.05], [4.564, 2.733, 2.412], [2.433, 9.316, 4.527]], "Si": [[5.969, 2.159, 1.841], [2.801, 8.287, 5.728], [4.911, 2.344, 6.237], [1.648, 0.044, 3.931], [2.278, 1.214, 10.026], [9.364, 2.753, 8.577], [8.179, 3.006, 3.974], [10.121, 7.985, 9.285], [3.011, 2.242, 2.227], [0.017, 5.101, 10.316], [10.265, 0.23, 9.623], [7.203, 0.468, 5.413], [5.156, 5.973, 9.734], [5.4, 7.216, 6.981], [6.884, 9.889, 2.524], [8.153, 8.481, 6.759], [1.795, 9.488, 8.424], [9.526, 6.264, 2.223], [6.084, 4.969, 4.895]], "Ta": [[6.233, 3.46, 9.156], [1.47, 2.526, 6.264]]}}, "structure_relaxed_by_dft": {"cubic_cell_side_angstrom": 10.587, "positions_angstrom": {"Al": [[2.642, 4.134, 8.98], [1.286, 5.464, 6.21], [9.867, 9.324, 2.449], [9.135, 5.834, 5.172], [6.254, 6.722, 2.189], [0.51, 3.975, 3.402]], "O": [[2.023, 6.95, 5.735], [10.417, 2.652, 7.32], [1.514, 5.031, 9.913], [6.217, 2.668, 0.252], [10.184, 5.53, 6.465], [2.752, 10.38, 9.446], [4.78, 6.906, 8.484], [6.631, 5.305, 9.386], [8.087, 9.987, 6.189], [2.236, 2.366, 8.804], [10.291, 5.147, 1.25], [0.551, 10.504, 8.134], [1.162, 8.136, 8.933], [5.44, 3.479, 5.199], [9.851, 6.548, 9.718], [7.949, 6.198, 2.105], [8.421, 7.418, 5.299], [6.046, 0.534, 1.74], [2.675, 9.218, 7.1], [9.686, 9.32, 9.989], [5.286, 6.484, 0.696], [2.736, 0.975, 3.169], [0.494, 10.174, 3.235], [7.115, 2.807, 2.748], [0.647, 0.894, 10.516], [2.218, 4.397, 7.284], [6.499, 10.321, 4.138], [9.079, 1.28, 9.141], [3.397, 2.098, 6.142], [6.185, 8.45, 2.344], [5.096, 2.922, 7.818], [4.468, 7.852, 5.949], [8.012, 1.777, 5.029], [2.972, 1.812, 0.648], [7.784, 3.149, 8.149], [9.349, 8.193, 7.671], [6.763, 8.046, 7.276], [1.211, 1.045, 5.32], [9.77, 3.858, 9.619], [10.156, 7.709, 2.052], [5.965, 5.739, 6.31], [1.249, 3.91, 5.09], [8.352, 10.022, 2.299], [7.804, 4.485, 4.758], [10.13, 5.606, 3.656], [4.278, 4.581, 9.598], [1.887, 3.411, 2.503], [5.716, 5.74, 3.601], [9.675, 3.01, 3.45], [5.871, 1.029, 6.258], [4.549, 2.698, 2.369], [2.591, 9.344, 4.593]], "Si": [[5.965, 2.14, 1.812], [2.907, 8.288, 5.79], [4.971, 2.367, 6.291], [1.759, 0.064, 4.082], [2.171, 1.222, 9.995], [9.332, 2.773, 8.516], [8.181, 2.963, 3.952], [10.121, 7.991, 9.068], [2.978, 2.268, 2.219], [10.549, 5.151, 10.224], [10.205, 0.193, 9.464], [7.137, 0.458, 5.405], [5.163, 5.992, 9.792], [5.465, 7.142, 7.0], [6.764, 9.9, 2.587], [8.177, 8.397, 6.566], [1.847, 9.512, 8.4], [9.53, 6.244, 2.204], [6.122, 4.934, 4.9]], "Ta": [[6.242, 3.502, 9.167], [1.554, 2.541, 6.432]]}}, "run_times": ["a learned potential's quench at 7 K/ps in LAMMPS, 4 melts to a run, 4 runs (398 to 401 atoms): 2,653 to 4,326 s each on 4 vCPUs (AMD EPYC).", "a learned potential's quench of 6 small cells in LAMMPS (80 atoms): 224 s on 4 vCPUs (AMD EPYC).", "r²SCAN relaxation, 6 runs (79 to 80 atoms): 24 to 155 s each on 16 vCPUs (AMD EPYC, Intel Xeon).", "r²SCAN single point, 6 runs (79 to 80 atoms): 6 to 16 s each on 16 vCPUs (AMD EPYC).", "HSE06 single point, 6 runs (79 to 80 atoms): 14 to 29 s each on 16 vCPUs (AMD EPYC)."]}